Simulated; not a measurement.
{"series": "Wet etching by F⁻, with 2 further water molecules: SiF₃ bound to SiH₃ through a bridge", "what_changes": "the bridge", "about": "These values are gathered from the members' own records, and the series may have further members that aren't given here. A pair of members is compared in the methods that have both. The methods disagree on it if two put it in opposite orders, each by more than any stated margin, and it's otherwise too close to tell if one is within that margin. Signs are counted likewise. A percentage is null where the mean size is within the margin. Agreement between methods doesn't show that they're right.", "quantities": [{"quantity": "the free-energy barrier at 25 °C, in kJ/mol, as the largest rise from the separate reactants, their complex or an intermediate", "methods_and_checks": ["Each cluster is a free molecule, whose name gives the bond that breaks after a dash, or as atoms 1 and 2 of its SMILES, and one step's rate isn't a film's etch rate. The functionals' values are def2-TZVPD single points by PySCF 2.15.1, in SMD water unless another continuum is named, on B3LYP-D4's structures, which a learned potential proposed, and with B3LYP-D4's vibrations. Any CCSD(T) is Psi4 1.11's DLPNO, with MP2's correction to the basis limit and ωB97M-V's solvation. The separate reactants are the cluster alone, and the etchant with its waters, each at 1 mol/L but for water, which is pure. Every method's barrier is along the path whose top is the lowest found by ωB97M-V, though it may start from a minimum beside that path, and every method's highest free energy is on that same path, which needn't be the lowest by the other methods. These calculations missed their check against measurements. ωB97M-V's barriers are 13 kJ/mol (17%) off on average for molecules in water, and order 49 of 53 clearly different pairs rightly, but its differences are about as far off as the measured ones are large. Against films' etch rates it's 27 kJ/mol (30%) off for Si, Ge and their compounds, and 44 (54%) too low for metals' oxides. It orders only 24 of 35 clear pairs of films rightly, and wrongly makes nitride faster than silica in dilute HF, and Ge slower than Si in H₂O₂."], "members": [{"member": "SiF₃–OSiH₃", "note": "Associative.", "ωB97M-V": 48.9, "PBE0-D3(BJ)": 46.6, "r²SCAN-D4": 36.9, "LC-ωPBE-D3(BJ)": 43.8, "CCSD(T)": 62.2, "ωB97M-V in C-PCM": 48.6}, {"member": "SiF₃–NHSiH₃", "note": "Associative.", "ωB97M-V": 51.8, "PBE0-D3(BJ)": 44.9, "r²SCAN-D4": 37.4, "LC-ωPBE-D3(BJ)": 44.7, "CCSD(T)": 61.6, "ωB97M-V in C-PCM": 49.6}, {"member": "SiF₃–N(SiH₃)₂", "note": "Associative.", "ωB97M-V": 59.1, "PBE0-D3(BJ)": 51.3, "r²SCAN-D4": 39.7, "LC-ωPBE-D3(BJ)": 50.3, "CCSD(T)": 72.2, "ωB97M-V in C-PCM": 56.8}], "agreement": {"margin": 4.0, "all methods": {"on_each_member's_sign": {"agree": 3, "disagree": 0}, "on_each_pair's_order": {"agree": 0, "disagree": 0, "too_close_to_tell": 3}}, "PBE0-D3(BJ) against ωB97M-V": {"on_each_member's_sign": {"agree": 3, "disagree": 0}, "on_each_pair's_order": {"agree": 2, "disagree": 0, "too_close_to_tell": 1}, "mean_difference": -5.67, "mean_absolute_difference_as_percent_of_the_mean_size": 10.6, "mean_absolute_difference_in_changes_between_members_as_percent_of_their_mean_size": 53.9}, "r²SCAN-D4 against ωB97M-V": {"on_each_member's_sign": {"agree": 3, "disagree": 0}, "on_each_pair's_order": {"agree": 0, "disagree": 0, "too_close_to_tell": 3}, "mean_difference": -15.3, "mean_absolute_difference_as_percent_of_the_mean_size": 28.7, "mean_absolute_difference_in_changes_between_members_as_percent_of_their_mean_size": 72.5}, "LC-ωPBE-D3(BJ) against ωB97M-V": {"on_each_member's_sign": {"agree": 3, "disagree": 0}, "on_each_pair's_order": {"agree": 2, "disagree": 0, "too_close_to_tell": 1}, "mean_difference": -7.0, "mean_absolute_difference_as_percent_of_the_mean_size": 13.1, "mean_absolute_difference_in_changes_between_members_as_percent_of_their_mean_size": 36.3}, "CCSD(T) against ωB97M-V": {"on_each_member's_sign": {"agree": 3, "disagree": 0}, "on_each_pair's_order": {"agree": 2, "disagree": 0, "too_close_to_tell": 1}, "mean_difference": 12.1, "mean_absolute_difference_as_percent_of_the_mean_size": 22.7, "mean_absolute_difference_in_changes_between_members_as_percent_of_their_mean_size": 34.3}, "ωB97M-V in C-PCM against ωB97M-V": {"on_each_member's_sign": {"agree": 3, "disagree": 0}, "on_each_pair's_order": {"agree": 2, "disagree": 0, "too_close_to_tell": 1}, "mean_difference": -1.6, "mean_absolute_difference_as_percent_of_the_mean_size": 3.0, "mean_absolute_difference_in_changes_between_members_as_percent_of_their_mean_size": 19.6}}}, {"quantity": "the path's highest free energy above the separate reactants at 25 °C, in kJ/mol", "methods_and_checks": ["Each cluster is a free molecule, whose name gives the bond that breaks after a dash, or as atoms 1 and 2 of its SMILES, and one step's rate isn't a film's etch rate. The functionals' values are def2-TZVPD single points by PySCF 2.15.1, in SMD water unless another continuum is named, on B3LYP-D4's structures, which a learned potential proposed, and with B3LYP-D4's vibrations. Any CCSD(T) is Psi4 1.11's DLPNO, with MP2's correction to the basis limit and ωB97M-V's solvation. The separate reactants are the cluster alone, and the etchant with its waters, each at 1 mol/L but for water, which is pure. Every method's barrier is along the path whose top is the lowest found by ωB97M-V, though it may start from a minimum beside that path, and every method's highest free energy is on that same path, which needn't be the lowest by the other methods. These calculations missed their check against measurements. ωB97M-V's barriers are 13 kJ/mol (17%) off on average for molecules in water, and order 49 of 53 clearly different pairs rightly, but its differences are about as far off as the measured ones are large. Against films' etch rates it's 27 kJ/mol (30%) off for Si, Ge and their compounds, and 44 (54%) too low for metals' oxides. It orders only 24 of 35 clear pairs of films rightly, and wrongly makes nitride faster than silica in dilute HF, and Ge slower than Si in H₂O₂."], "members": [{"member": "SiF₃–OSiH₃", "ωB97M-V": 24.2, "PBE0-D3(BJ)": 28.2, "r²SCAN-D4": 21.3, "LC-ωPBE-D3(BJ)": 29.5, "CCSD(T)": 27.3, "ωB97M-V in C-PCM": 28.9}, {"member": "SiF₃–NHSiH₃", "ωB97M-V": 14.9, "PBE0-D3(BJ)": 17.8, "r²SCAN-D4": 10.9, "LC-ωPBE-D3(BJ)": 19.7, "CCSD(T)": 16.8, "ωB97M-V in C-PCM": 17.2}, {"member": "SiF₃–N(SiH₃)₂", "ωB97M-V": 30.7, "PBE0-D3(BJ)": 34.3, "r²SCAN-D4": 28.0, "LC-ωPBE-D3(BJ)": 33.9, "CCSD(T)": 34.7, "ωB97M-V in C-PCM": 36.8}], "agreement": {"margin": 4.0, "all methods": {"on_each_member's_sign": {"agree": 3, "disagree": 0}, "on_each_pair's_order": {"agree": 3, "disagree": 0}}, "PBE0-D3(BJ) against ωB97M-V": {"on_each_member's_sign": {"agree": 3, "disagree": 0}, "on_each_pair's_order": {"agree": 3, "disagree": 0}, "mean_difference": 3.5, "mean_absolute_difference_as_percent_of_the_mean_size": 15.0, "mean_absolute_difference_in_changes_between_members_as_percent_of_their_mean_size": 7.0}, "r²SCAN-D4 against ωB97M-V": {"on_each_member's_sign": {"agree": 3, "disagree": 0}, "on_each_pair's_order": {"agree": 3, "disagree": 0}, "mean_difference": -3.2, "mean_absolute_difference_as_percent_of_the_mean_size": 13.8, "mean_absolute_difference_in_changes_between_members_as_percent_of_their_mean_size": 8.2}, "LC-ωPBE-D3(BJ) against ωB97M-V": {"on_each_member's_sign": {"agree": 3, "disagree": 0}, "on_each_pair's_order": {"agree": 3, "disagree": 0}, "mean_difference": 4.43, "mean_absolute_difference_as_percent_of_the_mean_size": 19.1, "mean_absolute_difference_in_changes_between_members_as_percent_of_their_mean_size": 13.3}, "CCSD(T) against ωB97M-V": {"on_each_member's_sign": {"agree": 3, "disagree": 0}, "on_each_pair's_order": {"agree": 3, "disagree": 0}, "mean_difference": 3.0, "mean_absolute_difference_as_percent_of_the_mean_size": 12.9, "mean_absolute_difference_in_changes_between_members_as_percent_of_their_mean_size": 13.3}, "ωB97M-V in C-PCM against ωB97M-V": {"on_each_member's_sign": {"agree": 3, "disagree": 0}, "on_each_pair's_order": {"agree": 3, "disagree": 0}, "mean_difference": 4.37, "mean_absolute_difference_as_percent_of_the_mean_size": 18.8, "mean_absolute_difference_in_changes_between_members_as_percent_of_their_mean_size": 24.1}}}]}